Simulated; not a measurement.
{"series": "Defects between the sites in polar Hf0.5Zr0.5O2 with its cations ordered, at the charge -1", "what_changes": "the guest", "about": "These values are gathered from the members' own records, and the series may have further members that aren't given here. A pair of members is compared in the methods that have both. The methods disagree on it if two put it in opposite orders, each by more than any stated margin, and it's otherwise too close to tell if one is within that margin. Signs are counted likewise. A percentage is null where the mean size is within the margin. Agreement between methods doesn't show that they're right.", "quantities": [{"quantity": "the relaxation volume with the Fermi level tied to the valence band's edge, in Å³", "methods_and_checks": ["Plane-wave PAW DFT, from supercells' stresses, with each method on its own lattice. Against measurements, and as a share of their mean size, HSE06 missed the volumes of 12 dopants in Si, Ge, GaAs and diamond by 20% on average, the pressure shifts of 16 levels in Si, Ge, GaAs and InP by 19%, and the traceless dipoles of 6 defects in Si and diamond by 26%, with every clear sign right. Most of those levels' shifts are largely the band's own. No other host was checked, and so no oxide or nitride."], "members": [{"member": "an interstitial H", "HSE06": 2.8, "DD-r²SCAN": 3.1, "r²SCAN": 3.1}, {"member": "an interstitial N", "HSE06": 5.0, "DD-r²SCAN": 5.0, "r²SCAN": 5.1}], "agreement": {"margin": 0.7, "all methods": {"on_each_member's_sign": {"agree": 2, "disagree": 0}, "on_each_pair's_order": {"agree": 1, "disagree": 0}}, "DD-r²SCAN against HSE06": {"on_each_member's_sign": {"agree": 2, "disagree": 0}, "on_each_pair's_order": {"agree": 1, "disagree": 0}, "mean_difference": 0.15, "mean_absolute_difference_as_percent_of_the_mean_size": 3.8, "mean_absolute_difference_in_changes_between_members_as_percent_of_their_mean_size": 13.6}, "r²SCAN against HSE06": {"on_each_member's_sign": {"agree": 2, "disagree": 0}, "on_each_pair's_order": {"agree": 1, "disagree": 0}, "mean_difference": 0.2, "mean_absolute_difference_as_percent_of_the_mean_size": 5.1, "mean_absolute_difference_in_changes_between_members_as_percent_of_their_mean_size": 9.1}}}]}